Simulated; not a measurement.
{"capacitor": "A film of wurtzite Al₀.₆₇Sc₀.₃₃N (0001), 8 cation planes thick, at the polar bulk's lattice, between Ti-ended TiN(111) electrodes, polarised upwards, with one N vacancy in the layer of cation plane 5", "model": "It's a periodic stack at 0 K, which starts as one domain with abrupt, coherent interfaces, though the search may move their outermost anions. One slab of the electrode joins the film's top to the next image's bottom, which shorts the capacitor. The cell's area is 55.3 Å², each plane has 6 of the film's cations, and the electrodes are strained onto it. The alloy is one ordered arrangement, with the same composition in every layer, and its rarer cations in zigzag chains of neighbours across the film, so its gap can differ from a random alloy's. Unless a change is named, the film starts stoichiometric, in whole bilayers. Polarisation is counted from the flat, layered form's, so it points to the metal-polar face.", "method": "Plane-wave PAW DFT in VASP 6.6.1 at 520 eV, with 3 irreducible k-points, Gaussian smearing of 0.15 eV and no spin. For each face the learned potential PET-MAD proposed structures, from a basin-hopping search of the registry and the outermost atoms' places, at one orientation of the electrode. Where it found several low ones, they were ranked by three DFT steps each, in a film of 6 cation planes whose middle was held as in the bulk. The whole stack's atoms and its third cell vector were then relaxed in r²SCAN+rVV10, with PET-MAD proposing the steps. Every other method is a single point on that structure. In that relaxed stack PET-MAD tried 6 anions to take. After three DFT steps its best starts had 0.00 eV and 0.02 eV (from the unrelaxed site) over the one that was relaxed in r²SCAN+rVV10, as a neutral cell. The defect repeats every 55 Å² (1.8×10¹⁴ cm⁻²), with its nearest image 5.6 Å away. A defect can trade electrons with the electrodes, and a charged one is then a sheet of charge, which can cost more than a dilute one would. The N goes to N₂ at 0 K, with no zero-point energy or correction of the molecule's binding. Where atoms took each other's sites, the defect is given where it ended. The emptied site is carried with the cation planes beside it. The bands' shifts are those of the electrostatic potential at the cations. A barrier is the distance from the Fermi level to the film's band edge, extrapolated to its outermost cations along the straight line of the electrostatic potential at its middle's atoms, whose slope is the field. In a polar (001) fluorite that line is fitted with a tail from each face, which falls to 31% a plane, so its field is the one that the middle would have without the faces' distortions. r²SCAN+rVV10's edges are those of a crystal that repeats the film's middle, on a Γ-centred mesh and without spin–orbit coupling. A layer's offset is null where it lacks a fifth or more of the bulk's anions.", "known_errors": "These energies have no measured values to be checked against. Faces of nearly the same energy can have very different barriers, and the search can miss a lower one. Between HfO₂, Hf₀.₅Zr₀.₅O₂ and ZrO₂ on one electrode, beyond the usual shift between those films, 30% of the barriers differed by over 0.25 eV (14% of their mean), and the worst by 2.5 eV, which can reverse the change on switching. So such a difference may come from the face that was found, and not from the film or electrode.", "numerical_checks": "The relaxation took 6 DFT points, and left a largest force of 0.011 eV/Å. A single point with spin ended with no moment over 0.05 µB.", "doubts": ["The electrode is strained by up to 5.6%."], "the_film's_bulk": {"lattice": "stress-free", "atoms_in_its_cell": 12, "that_cell's_r²SCAN+rVV10_edges_A": [5.636, 5.657, 4.96], "angles_deg": [90.0, 90.0, 119.9], "gaps_eV": {"r²SCAN+rVV10": 3.28, "PBEsol": 2.8, "LDA": 2.75, "RPBE": 2.94, "TASK": 3.93, "HSE06": 4.2}, "the_polar_phase's_r²SCAN+rVV10_polarisation_across_the_film_uC_per_cm2": 106.3, "its_PBEsol_optical_permittivity": 5.7}, "the_electrodes": {"crystal": "rock-salt TiN", "face": "Ti-ended TiN(111)", "r²SCAN+rVV10_bulk_a_b_c_A": [4.222, 4.222, 4.222], "principal_strains_to_fit_the_film_percent": [-5.1, -5.6], "atomic_planes": 7, "atoms_in_its_first_plane": {"Ti": 8}}, "energy_to_make_it_eV": {"r²SCAN+rVV10": 4.9, "PBEsol": 4.34, "LDA": 4.77, "RPBE": 3.84, "the_methods_agree_in_sign": "yes", "PBEsol_on_a_finer_k-mesh": 4.34}, "without_the_defect": {"outcome": "It stays polar, with 106% of the bulk's polarisation across its middle.", "r²SCAN+rVV10_barriers_at_the_bottom_and_top_eV": {"for_electrons": [0.73, 1.78], "for_holes": [2.67, 1.62]}, "r²SCAN+rVV10_upward_field_MV_per_cm": 6.0}, "r²SCAN+rVV10_surroundings": {"the_emptied_site": {"height_above_the_bottom_cation_plane_A": 9.29, "its_nearest_atoms_before_A": "Al 1.88; Al 1.89; Al 1.89; Sc 2.10", "and_after_A": "Al 1.88; Al 1.94; Al 1.94; Sc 2.10; N 2.94; N 2.96; N 2.98"}, "electrons_that_the_electrode's_own_atoms_gain_at_the_bottom_and_top_by_Bader": [0.2, -0.02], "cation_planes_from_the_bottom": {"height_A": [0.0, 2.44, 4.91, 7.38, 9.89, 12.4, 14.91, 17.45], "cations'_offset_above_their_layer's_anions_A": [0.59, 0.47, 0.47, 0.48, 0.54, 0.58, 0.58, 0.61], "that_offset_in_the_bulk_A": [0.5, 0.5, 0.5, 0.5, 0.5, 0.5, 0.5, 0.5], "states_at_the_Fermi_level_per_eV_and_cation": [0.048, 0.0093, 0.0012, 0.00038, 0.001, 0.0008, 0.0048, 0.016], "cations'_mean_Bader_charge_e": [2.14, 2.23, 2.23, 2.12, 2.07, 2.22, 2.22, 1.7], "that_offset_without_the_defect_A": [0.63, 0.53, 0.53, 0.54, 0.54, 0.54, 0.53, 0.56], "the_defect's_shift_of_the_bands_against_the_Fermi_level_eV": [-0.08, -0.31, -0.53, -0.76, -1.0, -0.62, -0.36, -0.18]}}, "r²SCAN+rVV10_structure": {"formula": "Sc16N71Al32Ti32", "cell_A": [[5.636, 0.0, 0.0], [0.0, 9.81, 0.0], [0.2, -4.929, 29.97]], "only_these_atoms_are_printed": "those within 4.5 Å of the defect", "the_emptied_site_x_y_z_A": [4.64, 1.76, 9.29], "atoms_x_y_z_A": "N 0.10 3.14 6.86; N 2.93 1.79 6.86; N 2.69 4.91 6.97; N 5.50 0.03 7.07; Sc 4.76 4.94 7.31; Sc 1.96 9.81 7.32; Al 4.70 1.70 7.40; Al 1.89 3.25 7.41; Al 4.71 8.14 7.44; N 1.81 3.11 9.28; N 4.66 8.03 9.32; N 4.86 4.90 9.45; N 2.06 9.79 9.46; Sc 5.61 9.79 9.82; Sc 2.79 4.90 9.86; Al 0.05 3.27 9.90; Al 2.80 1.66 9.90; Al 2.86 8.11 9.93; N 0.11 3.08 11.74; N 2.96 1.76 11.74; N 5.52 9.78 11.91; Sc 1.97 9.79 12.37; Sc 4.79 4.88 12.38; Al 1.90 3.20 12.41; Al 4.72 1.65 12.41"}, "run_times": ["r²SCAN+rVV10 relaxation of the film's bulk crystal in VASP (12 atoms): 1,844 s on 32 vCPUs (AMD EPYC).", "r²SCAN+rVV10, PBEsol, LDA, RPBE, TASK band edges of the film's bulk crystal in VASP (12 atoms): 82 s on 32 vCPUs (Intel Xeon).", "HSE06 band edges of the film's bulk crystal in VASP (12 atoms): 927 s on 32 vCPUs (AMD EPYC).", "r²SCAN+rVV10 Berry phases and PBEsol optical permittivity of the film's bulk crystal in VASP (12 atoms): 672 s on 32 vCPUs (AMD EPYC).", "r²SCAN+rVV10 relaxation of an electrode's bulk crystal in VASP (8 atoms): 752 s on 16 vCPUs (AMD EPYC).", "r²SCAN+rVV10 relaxation and single points of a molecule in VASP (2 atoms): 178 s on 16 vCPUs (AMD EPYC).", "search for an interface's structure with the learned potential PET-MAD, 2 runs (104 atoms): 495 to 572 s each on 32 vCPUs (AMD EPYC, Intel Xeon).", "first relaxation of a capacitor with the learned potential PET-MAD, 5 runs (128 to 152 atoms): 16 to 29 s each on 8 vCPUs (AMD EPYC).", "r²SCAN+rVV10 relaxation of a capacitor in VASP, with steps from PET-MAD, 8 runs (128 to 152 atoms): 1,398 to 3,958 s each on 32 vCPUs (AMD EPYC, Intel Xeon).", "search for a defect's site with the learned potential PET-MAD (152 atoms): 48 s on 32 vCPUs (Intel Xeon).", "r²SCAN+rVV10 single point of a capacitor in VASP, with Bader charges by critic2, 2 runs (151 to 152 atoms): 1,287 to 1,574 s each on 32 vCPUs (AMD EPYC, Intel Xeon).", "PBEsol, LDA, RPBE single points of a capacitor in VASP, 2 runs (151 to 152 atoms): 834 to 909 s each on 32 vCPUs (Intel Xeon).", "PBEsol single point of a capacitor in VASP, 2 runs (151 to 152 atoms): 941 to 1,326 s each on 32 vCPUs (AMD EPYC, Intel Xeon).", "r²SCAN+rVV10 single point of a capacitor with spin in VASP, 2 runs (151 to 152 atoms): 2,664 to 3,816 s each on 32 vCPUs (AMD EPYC, Intel Xeon).", "TASK single point of a capacitor in VASP (152 atoms): 976 s on 32 vCPUs (AMD EPYC).", "r²SCAN+rVV10 band edges and Berry phase of a crystal that repeats the film's middle in VASP (12 atoms): 92 s on 32 vCPUs (AMD EPYC)."]}